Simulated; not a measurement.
{"series": "Adsorption of the methylaluminium chlorides on AlN(0001), with NH₂ on three in four of the top Al atoms and NH₃ on the rest", "what_changes": "the number of Cl", "about": "These values are gathered from the members' own records, and the series may have further members that aren't given here. A pair of members is compared in the methods that have both. The methods disagree on it if two put it in opposite orders, each by more than any stated margin, and it's otherwise too close to tell if one is within that margin. Signs are counted likewise. A percentage is null where the mean size is within the margin. Agreement between methods doesn't show that they're right.", "quantities": [{"quantity": "adsorption energy, in eV", "methods_and_checks": ["Plane-wave PAW DFT, with one adsorbate in a periodic slab's cell. A learned potential proposed the poses, r²SCAN+rVV10 relaxed the best, and the other functionals took its lowest structure, which they relaxed again on metals and left as it was elsewhere, so another form may be lower in them. Each value is for the lowest structure found in which the adsorbate stays whole, counted from the clean slab and the free adsorbate, and is negative for binding. A member that reacted in every start, or in effect in its lowest structure, is missing. Reactions weren't searched for and no barrier was calculated, so a member with no remark on a lower product may be only metastable too. Members can also differ in their cell, as each one's coverage shows, and unlike surfaces in their slab's thickness and in how fully they're ended."], "members": [{"member": "AlMe3", "note": "1.0 per nm²; Al bonded to the surface's N at 2.09 Å; counted from the monomer, though its vapour can be largely dimers; its class is unchecked against measurements", "r²SCAN+rVV10": -1.17, "rev-vdW-DF2": -0.94, "RPBE-D3": -1.02, "HSE06-D3": -1.2, "ωB97M-V": -1.17}, {"member": "AlMe2Cl", "note": "1.0 per nm²; Al bonded to the surface's N at 2.03 Å, hydrogen-bonded; counted from the monomer, though its vapour can be largely dimers; its class is unchecked against measurements", "r²SCAN+rVV10": -1.41, "rev-vdW-DF2": -1.18, "RPBE-D3": -1.31, "HSE06-D3": -1.47, "ωB97M-V": -1.42}, {"member": "AlCl3", "note": "1.0 per nm²; Al bonded to the surface's N at 2.05 Å, hydrogen-bonded; counted from the monomer, though its vapour can be largely dimers; its class is unchecked against measurements", "r²SCAN+rVV10": -2.52, "rev-vdW-DF2": -2.22, "RPBE-D3": -2.19, "HSE06-D3": -2.76, "ωB97M-V": -2.52}], "agreement": {"margin": 0.05, "all methods": {"on_each_member's_sign": {"agree": 3, "disagree": 0}, "on_each_pair's_order": {"agree": 3, "disagree": 0}}, "rev-vdW-DF2 against r²SCAN+rVV10": {"on_each_member's_sign": {"agree": 3, "disagree": 0}, "on_each_pair's_order": {"agree": 3, "disagree": 0}, "mean_difference": 0.253, "mean_absolute_difference_as_percent_of_the_mean_size": 14.9, "mean_absolute_difference_in_changes_between_members_as_percent_of_their_mean_size": 5.2}, "RPBE-D3 against r²SCAN+rVV10": {"on_each_member's_sign": {"agree": 3, "disagree": 0}, "on_each_pair's_order": {"agree": 3, "disagree": 0}, "mean_difference": 0.193, "mean_absolute_difference_as_percent_of_the_mean_size": 11.4, "mean_absolute_difference_in_changes_between_members_as_percent_of_their_mean_size": 17.0}, "HSE06-D3 against r²SCAN+rVV10": {"on_each_member's_sign": {"agree": 3, "disagree": 0}, "on_each_pair's_order": {"agree": 3, "disagree": 0}, "mean_difference": -0.11, "mean_absolute_difference_as_percent_of_the_mean_size": 6.5, "mean_absolute_difference_in_changes_between_members_as_percent_of_their_mean_size": 15.6}, "ωB97M-V against r²SCAN+rVV10": {"on_each_member's_sign": {"agree": 3, "disagree": 0}, "on_each_pair's_order": {"agree": 3, "disagree": 0}, "mean_difference": -0.00333, "mean_absolute_difference_as_percent_of_the_mean_size": 0.2, "mean_absolute_difference_in_changes_between_members_as_percent_of_their_mean_size": 0.7}}}]}